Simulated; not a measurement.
{"formula": "PbTa3(PO4)6", "space_group": "R3", "property": "orbital make-up of the electronic states", "method": {"name": "r²SCAN, with Löwdin's projections of the states", "program": "our DFT code", "known_error": "In our tests on 61 crystals, our DFT code and VASP agreed within 0.05 eV on a centre and 1 point on a share nine times in ten, but another choice of orbitals often changes a share by 10 to 60% of itself, and typically moves a centre by 0.1 eV, or by 0.3 for an early metal's d and 0.7 for a metal's p."}, "notes": ["Our DFT code projects the states on free atoms' orbitals, made orthogonal by Löwdin's method, and our own script averages over energy, so counts and shares are approximate.", "A shell's centre is the mean energy of the middle 80% of its filled states, over all its element's atoms, and its marks are the means around their 10% and 90% points. Its count includes its share of the bonds, so a formally empty shell has one too.", "What a shell has below the lowest energy that is counted, as in the 2s bands of N, O and F, is left out, so its count can be short.", "Energies are from the valence-band top, and states are counted down to −12 eV, or −17 for Pb 6s. A shell may have gaps between its marks, so its centre is a mean and needn't be a level. Weight in a distant band can pull a mark far out, and the centre too.", "The shares of the highest filled and the lowest empty state are means over any states that are degenerate with them. Those within 0.3 eV can differ, since a flatter band nearby can outweigh that state.", "The rest of the states lies in shells that aren't named, such as most elements' outer s, or in no orbital, as between the atoms. Most metals' empty p shells aren't projected on, so their neighbours' counts and shares take in part of that weight.", "These states are calculated without spin–orbit coupling, which would split Pb 6p and Ta 5d.", "The remaining notes are on the crystal's structure and ground state.", "r²SCAN can choose the wrong magnetic order, or give one to a crystal that really has none."], "caution": "The crystal's structure or ground state is in some doubt; see the notes after the results.", "values": {"filled_shells": {"Pb 6s": {"electrons_per_atom": 1.4, "centre_eV": -5.89, "lower_mark_eV": -10.1, "upper_mark_eV": 0.0}, "Pb 6p": {"electrons_per_atom": 0.9, "centre_eV": -5.94, "lower_mark_eV": -8.2, "upper_mark_eV": -3.1}, "Ta 5d": {"electrons_per_atom": 2.3, "centre_eV": -6.48, "lower_mark_eV": -10.1, "upper_mark_eV": -3.6}, "P 3p": {"electrons_per_atom": 1.0, "centre_eV": -6.91, "lower_mark_eV": -8.9, "upper_mark_eV": -3.9}, "O 2p": {"electrons_per_atom": 5.0, "centre_eV": -4.67, "lower_mark_eV": -8.6, "upper_mark_eV": -2.3}}, "shares_within_0.3_eV_of_the_valence_band_top_percent": {"O 2p": 46, "Pb 6s": 40, "P 3p": 3, "Ta 5d": 2, "the rest": 9}, "shares_within_0.3_eV_of_the_conduction_band_bottom_percent": {"Pb 6s": 42, "O 2p": 42, "P 3p": 3, "Ta 5d": 2, "the rest": 10}, "shares_of_the_highest_filled_state_percent": {"O 2p": 47, "Pb 6s": 41, "P 3p": 2, "Ta 5d": 1, "the rest": 9}, "shares_of_the_lowest_empty_state_percent": {"Pb 6s": 42, "O 2p": 39, "Ta 5d": 4, "P 3p": 4, "the rest": 11}, "other_spins_edge_below_the_valence_band_top_eV": 1.86, "other_spins_edge_above_the_conduction_band_bottom_eV": 1.95, "top_and_bottom_have_opposite_spins": true}, "structure": {"cell": {"a": 8.687, "c": 22.566}, "sites": [["Pb", "3a", 0, 0, -0.0031], ["Ta", "3a", 0, 0, 0.2167], ["Ta", "3a", 0, 0, 0.5006], ["Ta", "3a", 0, 0, 0.7157], ["P", "9b", 0.0014, 0.7125, 0.1093], ["P", "9b", 0.0687, 0.3838, 0.2746], ["O", "9b", 0.0117, 0.1851, 0.2689], ["O", "9b", 0.0267, 0.8215, 0.4566], ["O", "9b", 0.0609, 0.8487, 0.7632], ["O", "9b", 0.0772, 0.8367, 0.0578], ["O", "9b", 0.1581, 0.6871, 0.8315], ["O", "9b", 0.1685, 0.4182, 0.6078], ["O", "9b", 0.1836, 0.47, 0.2197], ["O", "9b", 0.1874, 0.4593, 0.3302]], "relaxed_in": "r²SCAN", "starting_structure": "a guess, made by putting other elements into another crystal's structure, and relaxing or resizing it with learned potentials"}, "ground_state": {"method": "r²SCAN", "program": "our DFT code", "energy_above_hull_meV_per_atom": 5, "magnetic_order": "ferromagnetic", "kind_of_order_is_decided_in_this_method": false}, "notes_on_the_results": {"notes": ["The remaining notes are on the crystal's structure and ground state.", "The magnetic order is undecided, since the lowest states are too close to rank with confidence. The spins lie 8.7 Å or more apart and hardly couple, so they would be paramagnetic at all but the lowest temperatures.", "The gap depends on the order: in r²SCAN and on the same k-points, another state, with opposed spins and no net moment, has a gap that is 0.05 eV wider.", "In r²SCAN, a gap as narrow as this crystal's is often half the real one, or less.", "By the formula's charges, its Pb has a partly filled s shell, so in the real crystal those ions may split into two valences, and have no moments. In our tests the lowest forms of BaBiO₃, SrBiO₃ and BiO₂ had two Bi sites and no moments."]}, "run_times": {"this_property": ["Our DFT code, r²SCAN single point with density of states (34 atoms, 4×4×4 k-mesh, 8×8×8 k-mesh for the density of states, spin-polarised): 5.8 min on 16 vCPUs (Intel Xeon)."]}}